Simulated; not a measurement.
{"formula": "AgPtO3", "space_group": "Fd-3m", "property": "orbital make-up of the electronic states", "method": {"name": "r²SCAN, with Löwdin's projections of the states", "program": "our DFT code", "known_error": "In our tests on 61 crystals, our DFT code and VASP agreed within 0.05 eV on a centre and 1 point on a share nine times in ten, but another choice of orbitals often changes a share by 10 to 60% of itself, and typically moves a centre by 0.1 eV, or by 0.3 for an early metal's d and 0.7 for a metal's p."}, "notes": ["Our DFT code projects the states on free atoms' orbitals, made orthogonal by Löwdin's method, and our own script averages over energy, so counts and shares are approximate.", "A shell's centre is the mean energy of the middle 80% of its filled states, over all its element's atoms, and its marks are the means around their 10% and 90% points. Its count includes its share of the bonds, so a formally empty shell has one too.", "What a shell has below the lowest energy that is counted, as in the 2s bands of N, O and F, is left out, so its count can be short.", "Energies are from the Fermi level, and states are counted down to −12 eV. A shell may have gaps between its marks, so its centre is a mean and needn't be a level. Weight in a distant band can pull a mark far out, and the centre too.", "Densities of states are of both spins, and are converged to about 5%, except beside narrow peaks and in dips. Those at the Fermi level are averaged over about 0.1 eV, so beside a steep edge they take in its tail.", "The rest of the states lies in shells that aren't named, such as most elements' outer s, or in no orbital, as between the atoms. Most metals' empty p shells aren't projected on, so their neighbours' counts and shares take in part of that weight.", "These states are calculated without spin–orbit coupling, which would split Pt 5d.", "The remaining notes are on the crystal's structure and ground state.", "Without a U, r²SCAN can turn an insulating oxide or halide with moments into a metal.", "r²SCAN can give a metal moments that are too large, or that the real one lacks, and can choose the wrong order."], "caution": "The crystal's structure or ground state is in some doubt; see the notes after the results.", "values": {"filled_shells": {"Ag 4d": {"electrons_per_atom": 9.7, "centre_eV": -2.43, "lower_mark_eV": -3.9, "upper_mark_eV": -0.9}, "Pt 5d": {"electrons_per_atom": 7.4, "centre_eV": -4.28, "lower_mark_eV": -7.6, "upper_mark_eV": -0.9}, "O 2p": {"electrons_per_atom": 4.8, "centre_eV": -3.9, "lower_mark_eV": -7.3, "upper_mark_eV": -0.8}}, "states_at_the_fermi_level_per_eV_per_atom": 0.54, "mean_states_per_eV_per_atom_in_ranges_from_the_fermi_level": {"−1.5 to 0 eV": 0.83, "−0.3 to 0 eV": 0.46, "0 to 0.3 eV": 0.49, "0 to 1.5 eV": 0.13}, "shares_at_the_fermi_level_percent": {"O 2p": 53, "Pt 5d": 25, "Ag 4d": 16, "the rest": 5}, "states_at_the_fermi_level_per_eV_per_atom_of_its_element": {"Ag 4d": 0.45, "Pt 5d": 0.68, "O 2p": 0.48}}, "structure": {"origin_choice": 2, "cell": {"a": 10.036}, "sites": [["Ag", "16c", 0, 0, 0], ["Pt", "16d", 0.5, 0.5, 0.5], ["O", "48f", 0.4136, 0.125, 0.125]], "relaxed_in": "r²SCAN", "starting_structure": "a guess, made by putting other elements into another crystal's structure, and relaxing or resizing it with learned potentials"}, "ground_state": {"method": "r²SCAN", "program": "our DFT code", "energy_above_hull_meV_per_atom": 36, "magnetic_order": "ferromagnetic"}, "notes_on_the_results": {"notes": ["Within 1.5 eV of the Fermi level the density of states, per eV and atom and averaged over about 0.1 eV, is highest (1.15) at −1.30 eV. Within 1.5 eV of the Fermi level it is lowest (0.000) at +1.45 eV.", "The remaining notes are on the crystal's structure and ground state.", "The crystal lies 36 meV per atom above another structure of this formula, one from our own calculations in space group Cmmm.", "The Ag and Pt ions lie on a symmetry axis and, by a rough count from the net moment, may have their d level partly filled, and no run started from a Jahn–Teller distortion that alternates from ion to ion. So r²SCAN could have missed a gap that needs such a distortion, or an order of the orbitals or charges."]}, "run_times": {"this_property": ["Our DFT code, r²SCAN single point with density of states (20 atoms, 6×6×6 k-mesh, 12×12×12 k-mesh for the density of states, spin-polarised): 36 s on 16 vCPUs (AMD EPYC)."]}}